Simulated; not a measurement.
{"reaction": "Hf(CH3O)3Cp + cyclo[OSiH2OSiH2] → Hf(OSiH2OSiH2OCH3)(CH3O)2Cp", "site": "cyclo[OSiH2OSiH2] stands for a siloxane ring of two Si. The surface is silica.", "what": "Exchange, which opens the ring. It breaks Hf–O and Si–O, and makes Hf–O and Si–O.", "abbreviations": {"Cp": "cyclopentadienyl, C5H5"}, "about": "In area-selective deposition, unwanted growth often starts at a few sites or flaws of the surface that should stay bare. This is one first reaction at such a site, of a precursor, a fragment of one, an inhibitor, a co-reactant or a by-product. The second reactant is a small molecule that stands for one site of a surface, and its other groups only cap the bonds that would go on into the solid. It's free in the gas, so it lacks the solid's stiffness, crowding and neighbouring sites, and a cap that bends round and binds can set a value or a trend. Each molecule is taken as a monomer, though some dimerise, as many of Al's do. The entropies and rates are those of two free molecules, so they don't give a chance of sticking to a surface. The reaction was listed by rule, so the same pair may react faster in another way, and its molecules may never have been made. A complex may be held by a cap, and needn't be the lowest. Formulas show which atoms were joined at the start, and no multiple bonds.", "method": {"program": "PySCF 2.15.1, in Gaussian basis sets with density fitting. Elements beyond Kr have scalar-relativistic core potentials, and lighter ones no relativity.", "search": "The learned potential OrbMol-v2 searched each molecule's shapes, conformers and spins. It sought the path from random guesses with the bonds half made, and by drawing the free molecules together, and followed each saddle down on both sides. Isomers of one complex are taken to interconvert freely.", "structures": "The lowest few forms of each molecule and the lowest path's saddles were relaxed in ωB97X-D3(BJ), in def2-TZVP with def2-SVP on C and H. So were that path's intermediates, and the reactants' complex and the deepest one where the potential binds them by over 34 kJ/mol, in one whole spin. That functional also gave the harmonic vibrations (by finite differences), the dipoles, the Mayer bond orders and the Hirshfeld charges, whose free atoms are spherical, spin-restricted Hartree–Fock ones.", "energies": "Single points on those structures in def2-TZVPD, with no counterpoise correction. ωB97M-V is the main method, and each molecule has the spin that is lowest in it. Open shells are unrestricted, and so is a singlet saddle, pair's complex or molecule with a partly filled d shell, where ωB97X-D3(BJ) finds that lower. Those states were tested for stability only in that functional, from which the others start. The d⁰ molecules of Cr, Ru and Os were tested too, unless a doubt says otherwise, but are taken as open shells only where all four functionals prefer that by 8 kJ/mol or more, since exact exchange favours it. Other singlet molecules are restricted and untested. r²SCAN has no exact exchange, and usually puts barriers too low. Spin–orbit coupling is left out, but for the levels of free O, OH and halogen atoms, which are from separate first-order PBE0 runs in our DFT code.", "thermal_terms": "Ideal gases at 1 bar, of rigid rotors with unscaled harmonic vibrations, each in one conformer. The entropy of modes under about 100 cm⁻¹ is damped by Grimme's formula. All the methods share these terms.", "rates": "Transition-state theory from the free reactants over each saddle, with Eckart's tunnelling. That is in series with their meeting, as hard spheres 5 Å across, and with the products' parting, by detailed balance with such a meeting (or for a single product, with its falling apart at kT/h). They're forward rates, in the limit of high pressure, with any complex in a steady state. An error of 10 kJ/mol changes one eightfold at 300 °C. The shared entropies' error can be tenfold too, and isn't in the spread."}, "known_errors": ["Against measurements on small molecules, ωB97M-V missed three of our five marks. Its reaction enthalpies are off by 7 kJ/mol on average (8%) in 27 cases with no transition metal, which passed, and by 20 (24%) in 14 with one, which missed. Its 16 rates of abstraction are off threefold on average, which passed. Its 12 other rates are off twentyfold, and their changes between like cases by 106%, which missed. The worst are its only two of transition metals: Ti(NMe2)4 with NH3 is ten million times too slow, for no known reason, and Fe(CO)4 with H2, which changes spin, 20,000 times too fast. Its 20 activation energies are off by 7 kJ/mol (42%), which missed. In that order CCSD(T), which lacks that Ti case, is off by 6%, 16%, elevenfold, eightfold and 21%. Four more cases have no calculated rate. Nearly all the rates are of silanes and germanes, and none is of Mo, W, Ru, Rh or Ir, nor of an exchange between centres, a silylation, an addition to an oxo or a transfer of O.", "In 47 random cases with a rate, most of them small, a separate search from other random starts gave one over ten times higher in 1 (2%), by 300,000 times, and over ten times lower in 2.", "DFT refines only the potential's lowest saddle for a stage, unless that fails. ", "No site's model was checked against a measurement on a surface. So a small difference between two sites may be chance."], "molecules": {"Hf(CH3O)3Cp": {"spin": "singlet", "reacting_bonds": ["Hf–O 1.94 Å, order 1.02"], "charges_e": ["Hf +0.73"], "dipole_D": 1.52, "symmetry_number": 1}, "cyclo[OSiH2OSiH2]": {"spin": "singlet", "reacting_bonds": ["Si–O 1.68 Å, order 1.06"], "charges_e": ["Si +0.50"], "dipole_D": 0.0, "symmetry_number": 4}, "Hf(OSiH2OSiH2OCH3)(CH3O)2Cp": {"spin": "singlet", "reacting_bonds": ["Hf–O 1.99 Å, order 0.86", "Si–O 1.64 Å, order 1.15"], "charges_e": ["Hf +0.74", "Si +0.46"], "dipole_D": 2.1, "symmetry_number": 1}}, "the_parted_bond_in_the_product": "Hf–O 3.62 Å, order 0.03", "reaction_enthalpy_at_298_K_kJ_mol": {"ωB97M-V": -169.2, "PW6B95-D3(BJ)": -167.1, "PBE0-D3(BJ)": -163.9, "r²SCAN-D4": -166.2, "range": "5.3 kJ/mol, 3% of their mean size", "signs": "agree"}, "of_which_zero_point_kJ_mol": 8.5, "reaction_entropy_at_298_K_J_mol_K": -175.7, "ωB97M-V_reaction_free_energy_at_1_bar_kJ_mol": {"100 °C": -103.1, "200 °C": -85.0, "300 °C": -67.0, "400 °C": -49.1}, "paths": [{"whole_spin": "singlet", "tries": 124, "path": "The lowest found. A lower one may exist.", "stages": [{"no_barrier": "On the potential the free reactants can fall together into an intermediate with both the old and the new bonds with no barrier. ωB97X-D3(BJ) single points at 19 places on that approach, from +4 to -135 kJ/mol over those molecules in their lowest spins, show none over 4 kJ/mol, though one between two of them wouldn't show, and that functional and basis tend to bind more than ωB97M-V does."}, {"saddle_between": "an intermediate with both the old and the new bonds and the product, by descents on the potential, whose saddle is like this one", "imaginary_mode_cm-1": "75i", "enthalpy_over_the_free_reactants_at_298_K_kJ_mol": {"ωB97M-V": -112.6, "PW6B95-D3(BJ)": -108.6, "PBE0-D3(BJ)": -106.1, "r²SCAN-D4": -106.9, "range": "6.5 kJ/mol, 6% of their mean size", "signs": "agree"}, "of_which_zero_point_kJ_mol": 8.5, "entropy_at_298_K_J_mol_K": -203.7, "parting": ["Hf–O 2.19 Å, order 0.41", "Si–O 1.83 Å, order 0.70"], "forming": ["Hf–O 2.17 Å, order 0.44", "Si–O 1.81 Å, order 0.68"], "charge_on_the_first_reactants_atoms_e": 0.16, "structure_Å": "Hf 0.00 0.00 0.00; C 0.27 1.35 2.96; H 1.00 1.40 3.79; H 0.29 2.31 2.41; H -0.74 1.19 3.37; O 0.63 0.31 2.08; C -0.54 3.20 -0.32; H -1.64 3.12 -0.45; H -0.12 3.71 -1.20; H -0.35 3.83 0.57; O 0.04 1.94 -0.16; C 1.21 0.18 -2.90; H 1.20 1.29 -2.87; H 2.18 -0.13 -3.33; H 0.41 -0.15 -3.58; O 1.05 -0.35 -1.62; C -1.70 -1.85 0.05; H -1.34 -2.87 0.17; C -2.06 -0.97 1.11; H -2.01 -1.19 2.17; C -2.45 0.27 0.53; H -2.76 1.16 1.08; C -2.33 0.15 -0.88; H -2.54 0.94 -1.60; C -1.88 -1.16 -1.17; H -1.66 -1.55 -2.17; O 1.23 -1.55 0.88; Si 2.42 -2.73 0.88; H 3.54 -2.42 -0.04; H 1.85 -4.06 0.58; O 2.71 -2.41 2.45; Si 1.48 -1.19 2.65; H 2.28 -0.36 3.60; H 0.35 -1.86 3.34"}], "lowest_complexes_found": [{"what": "an intermediate with both the old and the new bonds", "enthalpy_over_the_free_reactants_at_298_K_kJ_mol": {"ωB97M-V": -113.1, "PW6B95-D3(BJ)": -109.8, "PBE0-D3(BJ)": -107.3, "r²SCAN-D4": -107.2, "range": "5.9 kJ/mol, 5% of their mean size", "signs": "agree"}, "entropy_at_298_K_J_mol_K": -188.6, "parting": ["Hf–O 2.16 Å, order 0.46", "Si–O 1.79 Å, order 0.75"], "forming": ["Hf–O 2.21 Å, order 0.38", "Si–O 1.84 Å, order 0.63"], "charge_on_the_first_reactants_atoms_e": 0.16}, {"what": "the reactants' complex", "enthalpy_over_the_free_reactants_at_298_K_kJ_mol": {"ωB97M-V": -57.7, "PW6B95-D3(BJ)": -60.6, "PBE0-D3(BJ)": -58.9, "r²SCAN-D4": -57.0, "range": "3.6 kJ/mol, 6% of their mean size", "signs": "agree"}, "entropy_at_298_K_J_mol_K": -193.0, "parting": ["Hf–O 2.11 Å, order 0.53", "Si–O 1.71 Å, order 1.00"], "forming": ["Hf–O 3.87 Å, order 0.00", "Si–O 1.84 Å, order 0.61"], "other_bonds_between_the_two": ["Hf–Si 3.08 Å, order 0.16", "Hf–H 2.17 Å, order 0.22"], "charge_on_the_first_reactants_atoms_e": 0.25}]}], "rates": {"°C": [100, 200, 300, 400], "log10_rate_constant_cm3_per_molecule_and_s": {"ωB97M-V": [-9.6, -9.5, -9.5, -9.5], "PW6B95-D3(BJ)": [-9.6, -9.5, -9.5, -9.5], "PBE0-D3(BJ)": [-9.6, -9.5, -9.5, -9.5], "r²SCAN-D4": [-9.6, -9.5, -9.5, -9.5], "range": [0.0, 0.0, 0.0, 0.0]}, "ωB97M-V_log10_chance_per_collision": [0.0, 0.0, 0.0, 0.0], "ωB97M-V_limited_at_300_°C_by": "the reactants' meeting, so this is only a ceiling, and the need to line up can make the real rate far lower", "ωB97M-V_tunnelling_factor_at_the_highest_saddle": [1.0, 1.0, 1.0, 1.0]}, "doubts": ["Some of these results are doubtful; see the notes after them."], "notes_on_the_results": {"doubts": ["Its highest saddle lies below the free reactants in electronic energy, where transition-state theory overstates the rate."]}, "run_times": ["search over shapes, conformers and spins, with the learned potential OrbMol-v2, 2 runs (26 to 34 atoms): 138 to 265 s each on 16 vCPUs (AMD EPYC).", "ωB97X-D3(BJ) relaxations and vibrations, and single points in four functionals, in PySCF (26 atoms): 2,390 s on 16 vCPUs (AMD EPYC).", "search over shapes, conformers and spins, with the learned potential OrbMol-v2 (8 atoms): 16 s on 4 vCPUs (AMD EPYC).", "ωB97X-D3(BJ) relaxations and vibrations, and single points in four functionals, in PySCF (8 atoms): 87 s on 8 vCPUs (AMD EPYC).", "ωB97X-D3(BJ) relaxations and vibrations, and single points in four functionals, in PySCF (34 atoms): 4,634 s on 32 vCPUs (AMD EPYC).", "search for a reaction's path, with the learned potential OrbMol-v2 (34 atoms): 2,077 s on 16 vCPUs (AMD EPYC).", "ωB97X-D3(BJ) single points along a path, in PySCF (34 atoms): 933 s on 32 vCPUs (AMD EPYC).", "ωB97X-D3(BJ) saddle search and vibrations, and single points in four functionals, in PySCF (34 atoms): 5,017 s on 32 vCPUs (Intel Xeon).", "ωB97X-D3(BJ) relaxation of a complex, its vibrations, and single points in four functionals, in PySCF, 2 runs (34 atoms): 3,721 to 4,470 s each on 32 vCPUs (AMD EPYC)."]}